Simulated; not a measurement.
{"formula": "SbS2", "space_group": "P2_1", "property": "orbital make-up of the electronic states", "method": {"name": "r²SCAN+rVV10, with Löwdin's projections of the states", "program": "our DFT code", "known_error": "In our tests on 61 crystals, our DFT code and VASP agreed within 0.05 eV on a centre and 1 point on a share nine times in ten, but another choice of orbitals often changes a share by 10 to 60% of itself, and typically moves a centre by 0.1 eV, or by 0.3 for an early metal's d and 0.7 for a metal's p."}, "notes": ["Our DFT code projects the states on free atoms' orbitals, made orthogonal by Löwdin's method, and our own script averages over energy, so counts and shares are approximate.", "A shell's centre is the mean energy of the middle 80% of its filled states, over all its element's atoms, and its marks are the means around their 10% and 90% points. Its count includes its share of the bonds, so a formally empty shell has one too.", "Energies are from the valence-band top, and states are counted down to −17 eV. A shell may have gaps between its marks, so its centre is a mean and needn't be a level. Weight in a distant band can pull a mark far out, and the centre too.", "The shares of the highest filled and the lowest empty state are means over any states that are degenerate with them. Those within 0.3 eV can differ, since a flatter band nearby can outweigh that state.", "The rest of the states lies in shells that aren't named, such as most elements' outer s, or in no orbital, as between the atoms.", "These states are calculated without spin–orbit coupling, which would split Sb 5p.", "The remaining notes are on the crystal's structure and ground state.", "The gap in r²SCAN+rVV10 is typically 20 to 30% too narrow, by our tests."], "structure": {"cell": {"a": 7.214, "b": 10.329, "c": 8.07, "beta": 106.3}, "sites": [["Sb", "2a", 0.0103, 0, 0.131], ["Sb", "2a", 0.087, 0.0069, 0.6484], ["Sb", "2a", 0.3257, 0.763, 0.4566], ["Sb", "2a", 0.3993, 0.7649, 0.9697], ["S", "2a", 0.0726, 0.7692, 0.628], ["S", "2a", 0.0757, 0.7683, 0.1576], ["S", "2a", 0.2363, 0.4683, 0.1707], ["S", "2a", 0.2517, 0.4816, 0.7022], ["S", "2a", 0.3271, 0.998, 0.9471], ["S", "2a", 0.3293, -0.0002, 0.4702], ["S", "2a", 0.346, 0.2834, 0.1983], ["S", "2a", 0.3624, 0.2969, 0.7269]], "relaxed_in": "r²SCAN+rVV10", "starting_structure": "a guess, made by putting other elements into another crystal's structure, and relaxing or resizing it with learned potentials"}, "values": {"filled_shells": {"Sb 5s": {"electrons_per_atom": 1.8, "centre_eV": -8.31, "lower_mark_eV": -13.5, "upper_mark_eV": -1.7}, "Sb 5p": {"electrons_per_atom": 2.4, "centre_eV": null, "lower_mark_eV": null, "upper_mark_eV": -1.3}, "S 3p": {"electrons_per_atom": 4.5, "centre_eV": -3.04, "lower_mark_eV": -7.0, "upper_mark_eV": -0.7}}, "shares_within_0.3_eV_of_the_valence_band_top_percent": {"S 3p": 74, "Sb 5p": 12, "Sb 5s": 11, "the rest": 3}, "shares_within_0.3_eV_of_the_conduction_band_bottom_percent": {"Sb 5p": 39, "S 3p": 37, "Sb 5s": 7, "the rest": 17}, "shares_of_the_highest_filled_state_percent": {"S 3p": 77, "Sb 5s": 14, "Sb 5p": 7, "the rest": 3}, "shares_of_the_lowest_empty_state_percent": {"Sb 5p": 43, "S 3p": 32, "Sb 5s": 4, "the rest": 21}}, "ground_state": {"method": "r²SCAN+rVV10", "program": "our DFT code", "energy_above_hull_meV_per_atom": 21, "magnetic_order": "none"}, "notes_on_the_results": {"notes": ["Part of Sb 5p lies far down, among the s bands, which pull its lower mark down to −12.1 eV, and can pull its centre too, which comes out at −4.40 eV, so neither is given as a value.", "The remaining notes are on the crystal's structure and ground state.", "Another structure of this formula, one built by analogy with a form of BiS₂, in space group C2/m, whose strongest bonds, judged by their lengths, form layers, lies 14 meV per atom below the crystal."]}, "run_times": {"this_property": ["Our DFT code, r²SCAN+rVV10 single point with density of states (24 atoms, 48 k-points, 336-point k-mesh for the density of states): 2.3 min on 16 vCPUs (AMD EPYC)."]}}